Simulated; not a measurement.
{"formula": "Hf4AlSi4", "space_group": "C2/m", "property": "plasma frequency and Fermi velocity", "method": {"name": "r²SCAN", "program": "The DFT code and BoltzTraP2 26.3.1", "known_error": "In our tests on 28 metals, its plasma frequencies missed the measured ones by 13% in the median and were mostly too high, most of all in the magnets Fe and FeSn, at 1.7 and 2.6 times the measured."}, "notes": ["BoltzTraP2 interpolated the bands from 404 irreducible k-points. The sums over the Fermi surface are at 300 K, without spin–orbit coupling. The plasma frequency is Drude's, unscreened. All electrons are taken to have one mean free path λ, which isn't calculated. Correlations that make electrons heavier are left out."], "values": {"plasma_frequency_eV": 3.38, "rms_fermi_velocity_1e5_m_per_s": 4.29, "resistivity_times_mean_free_path_1e-16_ohm_m2": 19.7, "lowest_plasma_frequency_eV": 3.03, "highest_plasma_frequency_eV": 3.84, "resistivity_times_mean_free_path_along_best_axis_1e-16_ohm_m2": 16.0, "resistivity_times_mean_free_path_along_worst_axis_1e-16_ohm_m2": 23.9}, "structure": {"cell": {"a": 9.677, "b": 3.775, "c": 8.878, "beta": 111.68}, "sites": [["Hf", "4i", 0.1067, 0, 0.387], ["Hf", "4i", 0.2524, 0, 0.8422], ["Al", "2a", 0, 0, 0], ["Si", "4i", 0.3819, 0, 0.3891], ["Si", "4i", 0.4566, 0, 0.1606]], "relaxed_in": "r²SCAN", "starting_structure": "a guess, made by putting other elements into another crystal's structure, and relaxing or resizing it with learned potentials"}, "ground_state": {"method": "r²SCAN", "program": "dft", "energy_above_hull_meV_per_atom": 5, "magnetic_order": "none"}, "notes_on_the_results": {"notes": ["The plasma frequency is 3.84 eV at 11° from c, 3.23 at 11° from the normal to the bc plane and 3.03 along b, with a root mean square of 3.38. On their own k-mesh, these sums have 0.40 states per eV and atom at the Fermi level.", "The resistivity times λ is 16.0 × 10⁻¹⁶ Ω m² at 15° from c, 21.0 at 15° from the normal to the bc plane and 23.9 along b, with a harmonic mean of 19.7."]}, "run_times": {"this_property": ["r²SCAN single point with band energies, 3 runs (9 atoms, 288 k-points): from 11 s (bands at 148 k-points) to 17 s (bands at 320 k-points) on 16 vCPUs (AMD EPYC), summing to 45 s.", "BoltzTraP2, band interpolation and Boltzmann transport, 2 runs (9 atoms, 5 bands): 3 s (148 irreducible k-points) and 3 s (404 irreducible k-points) on 4 vCPUs (AMD EPYC).", "Together these used 12 vCPU-minutes."]}}